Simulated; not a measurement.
{"series": "Ag clusters on bare TiN(111), ending in Ti", "what_changes": "the number of atoms", "about": "These values are gathered from the members' own records, and the series may have further members that aren't given here. A pair of members is compared in the methods that have both. The methods disagree on it if two put it in opposite orders, each by more than any stated margin, and it's otherwise too close to tell if one is within that margin. Signs are counted likewise. A percentage is null where the mean size is within the margin. Agreement between methods doesn't show that they're right.", "quantities": [{"quantity": "binding of the last atom, against a lone adatom, in eV", "methods_and_checks": ["Slab DFT in our DFT code, on the lowest flat and heaped clusters that a search with learned potentials and DFT found. Each semilocal method relaxed those, and any hybrid's or VASP's values are single points. A positive binding is a gain. One that breaks or much stretches a bond of the slab counts as reacted, and is used only where no other was found, or where most clusters react. A cluster is heaped if an atom sits on top of others, or stands over 1.2 Å above one and clearly further from the slab, so an upright one counts. Any other is called flat, and can be tilted, puckered or even three-dimensional. Either may be a saddle. This method missed our own marks against measurements. In r²SCAN+rVV10, dimers' binding on metals had a median error of 47% (0.09 eV; always guessing the measured median gives 34%), too strong in 6 of 14, with the right sign in 10 of 11 changes over 0.1 eV. Lone atoms' binding, nearly all on metals, had a median error of 26% (0.53 eV; always guessing the measured median gives 15%), too strong in 21 of 26, with the right sign in 48 of 62 changes over 0.1 eV. Whether the flat cluster of six is the lower gave the observed wetting in 50 of 59 pairs, and wrongly said 'wets' in 9 and 'does not wet' in 0, while guessing that metals alone are wetted gets 50. No nitride, silica or passivated face was among these. The search can miss a form's lowest cluster, and the slab, its mesh or a sheet's cell can be too small. A search of twice the effort from another seed, on 25 random pairs whose surface mostly stays intact, ended over 0.1 eV lower for 8 of 129 structures and as much higher for 1 (by at most 1.2 eV, or 11% of that one's binding against free atoms). It found 6 forms that the first hadn't, and missed 3. With a denser mesh (and a metal one layer thicker) or a wider sheet, the binding per atom of 12 clusters of four against free atoms moved by at most 0.09 eV (2%). Heaped less flat moved by at most 0.11 eV (10% of its mean size), but for one case whose new search missed the lowest heap, by 2.0 eV."], "members": [{"member": "2 atoms", "note": "Its own record lists doubts.", "PBEsol": 0.14, "r²SCAN+rVV10": 0.17, "RPBE": 0.06}, {"member": "3 atoms", "note": "Its own record lists doubts.", "PBEsol": 0.21, "r²SCAN+rVV10": 0.28, "RPBE": 0.01}, {"member": "4 atoms", "note": "Its own record lists doubts.", "PBEsol": 0.18, "r²SCAN+rVV10": 0.19, "RPBE": 0.0}, {"member": "5 atoms", "note": "Its own record lists doubts.", "PBEsol": 0.24, "r²SCAN+rVV10": 0.27, "RPBE": 0.03}, {"member": "6 atoms", "note": "Its own record lists doubts.", "PBEsol": 0.25, "r²SCAN+rVV10": 0.29, "RPBE": 0.04}], "agreement": {"margin": 0.05, "all methods": {"on_each_member's_sign": {"agree": 1, "disagree": 0, "too_close_to_tell": 4}, "on_each_pair's_order": {"agree": 0, "disagree": 0, "too_close_to_tell": 10}}, "r²SCAN+rVV10 against PBEsol": {"on_each_member's_sign": {"agree": 5, "disagree": 0}, "on_each_pair's_order": {"agree": 5, "disagree": 0, "too_close_to_tell": 5}, "mean_difference": 0.036, "mean_absolute_difference_as_percent_of_the_mean_size": 17.6, "mean_absolute_difference_in_changes_between_members_as_percent_of_their_mean_size": 46.4}, "RPBE against PBEsol": {"on_each_member's_sign": {"agree": 1, "disagree": 0, "too_close_to_tell": 4}, "on_each_pair's_order": {"agree": 0, "disagree": 0, "too_close_to_tell": 10}, "mean_difference": -0.176, "mean_absolute_difference_as_percent_of_the_mean_size": 86.3, "mean_absolute_difference_in_changes_between_members_as_percent_of_their_mean_size": 103.6}}}, {"quantity": "energy per atom over the bulk metal, in eV", "methods_and_checks": ["Slab DFT in our DFT code, on the lowest flat and heaped clusters that a search with learned potentials and DFT found. Each semilocal method relaxed those, and any hybrid's or VASP's values are single points. A positive binding is a gain. One that breaks or much stretches a bond of the slab counts as reacted, and is used only where no other was found, or where most clusters react. A cluster is heaped if an atom sits on top of others, or stands over 1.2 Å above one and clearly further from the slab, so an upright one counts. Any other is called flat, and can be tilted, puckered or even three-dimensional. Either may be a saddle. This method missed our own marks against measurements. In r²SCAN+rVV10, dimers' binding on metals had a median error of 47% (0.09 eV; always guessing the measured median gives 34%), too strong in 6 of 14, with the right sign in 10 of 11 changes over 0.1 eV. Lone atoms' binding, nearly all on metals, had a median error of 26% (0.53 eV; always guessing the measured median gives 15%), too strong in 21 of 26, with the right sign in 48 of 62 changes over 0.1 eV. Whether the flat cluster of six is the lower gave the observed wetting in 50 of 59 pairs, and wrongly said 'wets' in 9 and 'does not wet' in 0, while guessing that metals alone are wetted gets 50. No nitride, silica or passivated face was among these. The search can miss a form's lowest cluster, and the slab, its mesh or a sheet's cell can be too small. A search of twice the effort from another seed, on 25 random pairs whose surface mostly stays intact, ended over 0.1 eV lower for 8 of 129 structures and as much higher for 1 (by at most 1.2 eV, or 11% of that one's binding against free atoms). It found 6 forms that the first hadn't, and missed 3. With a denser mesh (and a metal one layer thicker) or a wider sheet, the binding per atom of 12 clusters of four against free atoms moved by at most 0.09 eV (2%). Heaped less flat moved by at most 0.11 eV (10% of its mean size), but for one case whose new search missed the lowest heap, by 2.0 eV."], "members": [{"member": "2 atoms", "note": "Its own record lists doubts.", "PBEsol": -0.25, "r²SCAN+rVV10": -0.14, "RPBE": -0.51}, {"member": "3 atoms", "note": "Its own record lists doubts.", "PBEsol": -0.3, "r²SCAN+rVV10": -0.2, "RPBE": -0.51}, {"member": "4 atoms", "note": "Its own record lists doubts.", "PBEsol": -0.32, "r²SCAN+rVV10": -0.21, "RPBE": -0.5}, {"member": "5 atoms", "note": "Its own record lists doubts.", "PBEsol": -0.34, "r²SCAN+rVV10": -0.24, "RPBE": -0.5}, {"member": "6 atoms", "note": "Its own record lists doubts.", "PBEsol": -0.35, "r²SCAN+rVV10": -0.25, "RPBE": -0.5}], "agreement": {"margin": 0.04, "all methods": {"on_each_member's_sign": {"agree": 5, "disagree": 0}, "on_each_pair's_order": {"agree": 0, "disagree": 0, "too_close_to_tell": 10}}, "r²SCAN+rVV10 against PBEsol": {"on_each_member's_sign": {"agree": 5, "disagree": 0}, "on_each_pair's_order": {"agree": 5, "disagree": 0, "too_close_to_tell": 5}, "mean_difference": 0.104, "mean_absolute_difference_as_percent_of_the_mean_size": 33.3, "mean_absolute_difference_in_changes_between_members_as_percent_of_their_mean_size": 12.5}, "RPBE against PBEsol": {"on_each_member's_sign": {"agree": 5, "disagree": 0}, "on_each_pair's_order": {"agree": 0, "disagree": 0, "too_close_to_tell": 10}, "mean_difference": -0.192, "mean_absolute_difference_as_percent_of_the_mean_size": 61.5, "mean_absolute_difference_in_changes_between_members_as_percent_of_their_mean_size": 112.5}}}, {"quantity": "heaped less flat, for the whole cluster (positive if flat is lower), in eV", "methods_and_checks": ["Slab DFT in our DFT code, on the lowest flat and heaped clusters that a search with learned potentials and DFT found. Each semilocal method relaxed those, and any hybrid's or VASP's values are single points. A positive binding is a gain. One that breaks or much stretches a bond of the slab counts as reacted, and is used only where no other was found, or where most clusters react. A cluster is heaped if an atom sits on top of others, or stands over 1.2 Å above one and clearly further from the slab, so an upright one counts. Any other is called flat, and can be tilted, puckered or even three-dimensional. Either may be a saddle. This method missed our own marks against measurements. In r²SCAN+rVV10, dimers' binding on metals had a median error of 47% (0.09 eV; always guessing the measured median gives 34%), too strong in 6 of 14, with the right sign in 10 of 11 changes over 0.1 eV. Lone atoms' binding, nearly all on metals, had a median error of 26% (0.53 eV; always guessing the measured median gives 15%), too strong in 21 of 26, with the right sign in 48 of 62 changes over 0.1 eV. Whether the flat cluster of six is the lower gave the observed wetting in 50 of 59 pairs, and wrongly said 'wets' in 9 and 'does not wet' in 0, while guessing that metals alone are wetted gets 50. No nitride, silica or passivated face was among these. The search can miss a form's lowest cluster, and the slab, its mesh or a sheet's cell can be too small. A search of twice the effort from another seed, on 25 random pairs whose surface mostly stays intact, ended over 0.1 eV lower for 8 of 129 structures and as much higher for 1 (by at most 1.2 eV, or 11% of that one's binding against free atoms). It found 6 forms that the first hadn't, and missed 3. With a denser mesh (and a metal one layer thicker) or a wider sheet, the binding per atom of 12 clusters of four against free atoms moved by at most 0.09 eV (2%). Heaped less flat moved by at most 0.11 eV (10% of its mean size), but for one case whose new search missed the lowest heap, by 2.0 eV."], "members": [{"member": "4 atoms", "note": "Its own record lists doubts.", "PBEsol": 1.29, "r²SCAN+rVV10": 1.25, "RPBE": 0.98}, {"member": "5 atoms", "note": "Its own record lists doubts.", "PBEsol": 1.12, "r²SCAN+rVV10": 1.04, "RPBE": 0.85}, {"member": "6 atoms", "note": "Its own record lists doubts.", "PBEsol": 1.19, "r²SCAN+rVV10": 1.11, "RPBE": 0.89}], "agreement": {"margin": 0.05, "all methods": {"on_each_member's_sign": {"agree": 3, "disagree": 0}, "on_each_pair's_order": {"agree": 2, "disagree": 0, "too_close_to_tell": 1}}, "r²SCAN+rVV10 against PBEsol": {"on_each_member's_sign": {"agree": 3, "disagree": 0}, "on_each_pair's_order": {"agree": 3, "disagree": 0}, "mean_difference": -0.0667, "mean_absolute_difference_as_percent_of_the_mean_size": 5.6, "mean_absolute_difference_in_changes_between_members_as_percent_of_their_mean_size": 23.5}, "RPBE against PBEsol": {"on_each_member's_sign": {"agree": 3, "disagree": 0}, "on_each_pair's_order": {"agree": 2, "disagree": 0, "too_close_to_tell": 1}, "mean_difference": -0.293, "mean_absolute_difference_as_percent_of_the_mean_size": 24.4, "mean_absolute_difference_in_changes_between_members_as_percent_of_their_mean_size": 23.5}}}]}